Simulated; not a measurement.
{"formula": "Cu3InCr8S16", "space_group": "R3m", "property": "orbital make-up of the electronic states", "method": {"name": "r²SCAN, with Löwdin's projections of the states", "program": "our DFT code", "known_error": "In our tests on 61 crystals, our DFT code and VASP agreed within 0.05 eV on a centre and 1 point on a share nine times in ten, but another choice of orbitals often changes a share by 10 to 60% of itself, and typically moves a centre by 0.1 eV, or by 0.3 for an early metal's d and 0.7 for a metal's p."}, "notes": ["Our DFT code projects the states on free atoms' orbitals, made orthogonal by Löwdin's method, and our own script averages over energy, so counts and shares are approximate.", "A shell's centre is the mean energy of the middle 80% of its filled states, over all its element's atoms, and its marks are the means around their 10% and 90% points. Its count includes its share of the bonds, so a formally empty shell has one too.", "Energies are from the Fermi level, and states are counted down to −12 eV, or −17 for In 5s, In 5p, Cr 3d and S 3p. A shell may have gaps between its marks, so its centre is a mean and needn't be a level. Weight in a distant band can pull a mark far out, and the centre too.", "Densities of states are of both spins, and are converged to about 5%, except beside narrow peaks and in dips. Those at the Fermi level are averaged over about 0.1 eV, so beside a steep edge they take in its tail.", "The rest of the states lies in shells that aren't named, such as most elements' outer s, or in no orbital, as between the atoms. Most metals' empty p shells aren't projected on, so their neighbours' counts and shares take in part of that weight.", "These states are calculated without spin–orbit coupling, which would split In 5p.", "The remaining notes are on the crystal's structure and ground state.", "Without a U, r²SCAN can turn an insulating sulfide or selenide with moments into a metal, as r²SCAN did GaV₄S₈ in our tests, though most such metals had no gap in HSE06 either.", "r²SCAN can give a metal moments that are too large, or that the real one lacks, and can choose the wrong order."], "structure": {"cell": {"a": 7.056, "c": 34.474}, "sites": [["Cu", "3a", 0, 0, 0], ["Cu", "3a", 0, 0, 0.1246], ["Cu", "3a", 0, 0, 0.5004], ["In", "3a", 0, 0, 0.6254], ["Cr", "3a", 0, 0, 0.3149], ["Cr", "3a", 0, 0, 0.8112], ["Cr", "9b", 0.1635, 0.8365, 0.3978], ["Cr", "9b", 0.1636, 0.8364, 0.8929], ["S", "3a", 0, 0, 0.1902], ["S", "3a", 0, 0, 0.4347], ["S", "3a", 0, 0, 0.696], ["S", "3a", 0, 0, 0.9324], ["S", "9b", 0.1472, 0.8528, 0.2677], ["S", "9b", 0.1574, 0.8426, 0.7697], ["S", "9b", 0.1773, 0.8227, 0.0228], ["S", "9b", 0.1771, 0.8229, 0.5209]], "relaxed_in": "r²SCAN", "starting_structure": "a guess, made by putting other elements into another crystal's structure, and relaxing or resizing it with learned potentials"}, "values": {"filled_shells": {"Cu 3d": {"electrons_per_atom": 9.6, "centre_eV": -2.08, "lower_mark_eV": -3.9, "upper_mark_eV": -0.8}, "In 5s": {"electrons_per_atom": 0.9, "centre_eV": -7.58, "lower_mark_eV": -14.0, "upper_mark_eV": -3.3}, "In 5p": {"electrons_per_atom": 1.5, "centre_eV": null, "lower_mark_eV": null, "upper_mark_eV": -1.9}, "Cr 3d": {"electrons_per_atom": 4.7, "centre_eV": -2.35, "lower_mark_eV": -5.6, "upper_mark_eV": -0.8}, "S 3p": {"electrons_per_atom": 4.7, "centre_eV": -3.39, "lower_mark_eV": -5.4, "upper_mark_eV": -1.1}}, "states_at_the_fermi_level_per_eV_per_atom": 0.29, "mean_states_per_eV_per_atom_in_ranges_from_the_fermi_level": {"−1.5 to 0 eV": 0.82, "−0.3 to 0 eV": 0.33, "0 to 0.3 eV": 0.22, "0 to 1.5 eV": 0.082}, "shares_at_the_fermi_level_percent": {"S 3p": 54, "Cr 3d": 24, "Cu 3d": 18, "the rest": 4}, "states_at_the_fermi_level_per_eV_per_atom_of_its_element": {"Cu 3d": 0.48, "In 5s": 0.002, "In 5p": 0.009, "Cr 3d": 0.24, "S 3p": 0.27}}, "ground_state": {"method": "r²SCAN", "program": "our DFT code", "energy_above_hull_meV_per_atom": 5, "magnetic_order": "ferromagnetic"}, "notes_on_the_results": {"notes": ["Part of In 5p lies far down, among the s bands, which pull its lower mark down to −13.8 eV, and can pull its centre too, which comes out at −6.98 eV, so neither is given as a value.", "Within 1.5 eV of the Fermi level the density of states, per eV and atom and averaged over about 0.1 eV, is highest (1.53) at −1.30 eV. It stays above half of that from −2.38 to −0.78 eV, which reaches beyond those 1.5 eV. Unaveraged, it is under 0.002, as in a gap or a very light band, from about +0.37 to +0.72 eV.", "The remaining notes are on the crystal's structure and ground state.", "The ground state's Fermi level lies about 0.3 eV below a gap of about 0.3 eV, with 2 holes between them for every 28 atoms."]}, "run_times": {"this_property": ["Our DFT code, r²SCAN single point with density of states (28 atoms, 6×6×6 k-mesh, 11×11×11 k-mesh for the density of states, spin-polarised): 6.7 min on 16 vCPUs (AMD EPYC)."]}}